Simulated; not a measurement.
{"material": "amorphous Ge₁₈Sb₉Se₇₃", "family": "chalcogenide glasses", "design": {"Ge": 18, "As": 0, "Sb": 9, "Si": 0, "Ga": 0, "chalcogens": {"Se": 100}}, "nominal_atomic_percent": {"Ge": 18, "Sb": 9, "Se": 73.0}, "method": "One small cell of this glass, which a learned potential quenched from the melt. r²SCAN-D3 in the DFT code relaxed the atoms without spin, in a cell whose volume the potential had set, and HSE06 was run on the result. A gap lies between a cell's highest filled and lowest empty levels at Γ. The gap without tail states leaves about four orbitals per hundred atoms out of each band. The formation energy is from the elements' crystals, with no correction. The quench is many orders of magnitude faster than any real melt's, and the glass has no hydrogen or pores, so a deposited film may be denser or lighter. This composition may crystallise or unmix when it is really melted. In tests r²SCAN-D3 lowered the potential's resting cells by 20 to 75 meV/atom, so the potential's structures are approximate.", "check_against_measurements": "None of these values has been checked against measurements.", "atoms_in_the_cell": {"Ge": 14, "Sb": 8, "Se": 58}, "shows_crystalline_order": false, "formation_energy_ev_per_atom": -0.127, "relaxation": {"converged": true, "steps": 27, "energy_change_ev": -2.004, "largest_force_left_ev_per_angstrom": 0.044}, "structure_from_the_learned_potential": {"cubic_cell_side_angstrom": 13.661, "positions_angstrom": {"Ge": [[12.236, 3.525, 6.772], [11.967, 6.799, 0.642], [7.789, 6.005, 3.461], [12.455, 6.407, 7.952], [12.186, 8.799, 3.006], [2.919, 11.417, 1.42], [1.503, 2.317, 12.764], [6.485, 0.935, 9.609], [11.485, 9.367, 9.593], [8.592, 8.939, 4.078], [4.119, 3.167, 6.522], [4.542, 5.731, 4.752], [4.66, 9.425, 12.705], [11.883, 0.778, 4.673]], "Sb": [[10.15, 13.177, 2.122], [4.477, 9.921, 8.634], [8.179, 3.009, 1.425], [8.568, 4.192, 10.092], [9.276, 12.35, 9.442], [3.066, 1.009, 3.658], [1.788, 5.047, 0.946], [6.447, 6.74, 11.389]], "Se": [[4.099, 1.13, 9.738], [8.433, 12.44, 11.922], [12.654, 13.162, 2.848], [11.831, 7.084, 10.129], [13.414, 8.173, 6.661], [0.311, 4.582, 8.012], [2.939, 10.737, 6.585], [3.787, 7.418, 8.264], [3.48, 3.207, 8.85], [6.794, 10.527, 4.174], [10.054, 5.718, 13.261], [4.117, 8.058, 5.165], [8.974, 7.566, 12.364], [10.356, 1.726, 0.784], [12.803, 2.974, 4.521], [7.322, 0.859, 11.868], [0.719, 9.569, 3.618], [6.659, 4.076, 11.821], [10.691, 9.976, 4.496], [11.397, 1.631, 7.968], [12.961, 10.138, 7.901], [6.883, 12.575, 8.439], [11.727, 9.175, 0.715], [10.657, 5.307, 6.833], [5.188, 9.038, 3.284], [2.523, 10.831, 10.119], [9.153, 4.095, 3.589], [0.54, 2.768, 1.237], [7.698, 6.352, 9.017], [4.704, 1.538, 1.683], [5.016, 11.403, 0.301], [9.54, 0.565, 4.42], [1.218, 12.781, 0.454], [5.626, 5.315, 2.693], [3.895, 6.428, 10.354], [9.224, 9.768, 9.054], [3.35, 12.107, 3.642], [12.115, 10.683, 11.482], [5.149, 7.392, 0.074], [0.152, 6.198, 12.948], [13.503, 2.451, 11.048], [2.371, 9.404, 12.044], [12.264, 0.586, 11.783], [12.845, 12.558, 10.228], [3.125, 4.023, 12.619], [7.984, 7.173, 5.546], [2.624, 4.337, 5.023], [1.867, 9.25, 1.561], [12.536, 13.586, 6.785], [7.504, 2.612, 8.305], [8.565, 7.746, 2.045], [2.098, 12.406, 7.885], [5.913, 4.73, 6.395], [12.217, 6.408, 2.985], [2.519, 0.182, 12.46], [6.814, 1.097, 2.627], [4.673, 1.021, 5.731], [6.273, 9.562, 10.96]]}}, "structure_relaxed_by_dft": {"cubic_cell_side_angstrom": 13.661, "positions_angstrom": {"Ge": [[12.575, 3.205, 7.125], [11.749, 7.248, 0.51], [7.852, 6.176, 3.488], [12.77, 6.052, 8.345], [11.971, 9.148, 2.958], [2.657, 11.356, 1.382], [0.886, 2.492, 13.151], [6.81, 0.941, 9.288], [11.513, 9.199, 9.202], [8.456, 9.117, 4.201], [4.083, 3.135, 6.365], [4.616, 5.812, 4.853], [4.443, 9.185, 12.581], [12.136, 0.632, 4.764]], "Sb": [[10.028, 13.478, 2.278], [4.738, 10.068, 8.428], [8.066, 3.136, 1.578], [8.856, 4.258, 10.047], [9.515, 12.323, 9.534], [3.25, 1.281, 3.033], [1.494, 5.416, 0.981], [6.512, 6.692, 11.261]], "Se": [[4.465, 0.614, 8.914], [8.208, 12.281, 11.811], [12.672, 13.324, 2.709], [11.578, 7.035, 10.159], [0.632, 7.656, 7.518], [0.425, 4.124, 8.76], [2.499, 10.391, 6.875], [4.573, 7.417, 8.124], [3.458, 2.694, 8.666], [6.651, 10.665, 4.527], [9.846, 6.081, 13.24], [3.884, 8.116, 5.02], [8.635, 7.926, 12.362], [10.238, 1.951, 0.795], [13.442, 2.631, 5.008], [7.779, 0.907, 11.511], [0.442, 9.841, 3.763], [7.047, 4.196, 11.904], [10.502, 10.313, 4.46], [11.314, 1.306, 7.894], [12.55, 9.153, 7.057], [7.384, 12.646, 8.105], [11.505, 9.624, 0.684], [11.111, 5.075, 6.928], [5.089, 9.321, 3.419], [3.071, 11.215, 10.329], [9.313, 4.352, 3.494], [13.642, 3.345, 1.496], [7.901, 6.416, 9.035], [5.314, 0.981, 1.411], [4.81, 11.046, 0.37], [9.787, 0.858, 4.655], [1.184, 12.383, 13.507], [5.674, 5.422, 2.78], [4.144, 6.352, 10.08], [9.313, 9.872, 8.74], [2.902, 12.399, 3.474], [12.643, 10.306, 11.008], [4.896, 7.113, 13.524], [13.627, 6.58, 12.879], [12.915, 2.157, 11.396], [2.273, 9.284, 11.597], [11.707, 0.26, 12.005], [12.962, 12.546, 10.389], [2.525, 4.125, 12.614], [8.064, 7.231, 5.607], [2.618, 4.525, 5.059], [1.666, 9.229, 1.843], [12.523, 13.22, 6.899], [7.784, 2.732, 8.159], [8.363, 8.054, 2.118], [1.657, 11.83, 8.524], [5.885, 4.715, 6.517], [12.069, 6.764, 2.826], [2.453, 0.699, 13.263], [7.117, 1.118, 2.926], [4.457, 1.038, 5.341], [6.12, 9.453, 10.871]]}}, "run_times": ["a learned potential's quench at 0.5 K/ps in LAMMPS, 4 melts to a run, 4 runs (400 atoms): 6,714 to 7,541 s each on 4 vCPUs (AMD EPYC).", "a learned potential's quench of 6 small cells in LAMMPS (81 atoms): 173 s on 4 vCPUs (Intel Xeon).", "r²SCAN-D3 relaxation, 6 runs (79 to 81 atoms): 174 to 942 s each on 16 vCPUs (AMD EPYC, Intel Xeon).", "r²SCAN-D3 single point, 6 runs (79 to 81 atoms): 16 to 29 s each on 16 vCPUs (AMD EPYC, Intel Xeon).", "HSE06 single point, 6 runs (79 to 81 atoms): 31 to 87 s each on 16 vCPUs (AMD EPYC, Intel Xeon)."]}